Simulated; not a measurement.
{"formula": "Al(SeO4)F", "space_group": "C2/c", "property": "phonon spectrum", "method": {"name": "harmonic phonons by finite displacements in r²SCAN", "program": "The DFT code for the forces and phonopy 4.13 for the dynamical matrices, with our own scripts for the force constants, their interpolation and the sums", "known_error": "In our tests of r²SCAN on insulators without moments, the highest optical frequency at Γ, without any longitudinal shift, was typically 1.3% from the measured one (91 crystals) and the entropy at 298 K 1.2% (62), with nine in ten within about 6 and 4%, but one soft polar mode was 30% too low. Those tests had phonopy's usual interpolation, and not this one, which hasn't been tested against measurement. It's least sure for the softest sound waves, which it can make too stiff or too soft, and so for the displacements, above all in layers, chains or molecules."}, "notes": ["The force constants are from frozen waves at 6 distinct wavevectors, on a superlattice that is at least 10 Å across. One further wave was calculated apart, and the interpolation doesn't use it.", "The LO–TO splitting is from Born charges and ε∞ found by perturbation theory with r²SCAN.", "The optical frequencies at Γ are without the shift of the longitudinal modes.", "The sums over the modes are given whether or not the crystal survives to each temperature, and leave out anharmonicity and thermal expansion.", "An instability between the calculated wavevectors could be missed, as could a weak one to a uniform strain.", "The Debye temperature is that of a Debye spectrum with the same mean frequency, and can lie far from the usual one, which rests on the sound waves.", "Wavevectors q are in the reciprocal axes of the conventional cell. After ≡ comes the shortest equivalent one.", "The remaining notes are on the crystal's structure and ground state.", "The gap in r²SCAN is typically 20 to 30% too narrow, by our tests."], "caution": "The crystal's structure or ground state is in some doubt; see the notes after the results.", "values": {"has_imaginary_modes": false, "highest_frequency_cm-1": 1017, "optical_frequencies_at_gamma_cm-1": [62, 127, 131, 154, 156, 219, 236, 239, 257, 270, 274, 285, 294, 296, 306, 334, 345, 350, 362, 413, 419, 439, 462, 476, 485, 490, 519, 550, 561, 589, 614, 870, 874, 888, 893, 925, 933, 944, 971], "highest_longitudinal_frequency_at_gamma_cm-1": 1017, "frequencies_at_zone_boundary_cm-1": {"q = (1/2, 1/2, 1/2)": [70, 80, 84, 126, 160, 173, 185, 186, 194, 216, 224, 240, 267, 270, 293, 294, 315, 330, 349, 355, 372, 385, 397, 418, 419, 450, 474, 490, 500, 506, 543, 569, 608, 636, 869, 892, 900, 909, 929, 937, 956, 994], "q = (0, 0, 1/2)": [74, 74, 104, 104, 135, 135, 153, 153, 224, 224, 232, 232, 257, 257, 290, 290, 344, 344, 360, 360, 391, 391, 412, 412, 425, 425, 487, 487, 498, 498, 545, 545, 634, 634, 872, 872, 892, 892, 940, 940, 984, 984], "q = (1/2, 1/2, 0)": [76, 84, 104, 125, 145, 168, 175, 185, 204, 210, 223, 244, 265, 271, 290, 295, 298, 317, 321, 351, 352, 366, 400, 430, 431, 471, 487, 501, 505, 544, 550, 557, 608, 613, 868, 894, 900, 910, 926, 947, 947, 1003], "q = (1, 0, 0) ≡ (0, 1, 0)": [97, 124, 124, 152, 154, 164, 176, 208, 216, 221, 236, 240, 249, 274, 287, 297, 297, 320, 321, 326, 340, 376, 396, 453, 466, 469, 490, 492, 499, 523, 536, 564, 591, 613, 882, 898, 902, 902, 938, 950, 956, 990], "q = (1, 0, 1/2) ≡ (0, 1, 1/2)": [114, 114, 145, 145, 176, 176, 191, 191, 216, 216, 224, 224, 274, 274, 285, 285, 297, 297, 335, 335, 390, 390, 431, 431, 458, 458, 475, 475, 490, 490, 548, 548, 607, 607, 893, 893, 904, 904, 936, 936, 978, 978]}, "dispersion_cm-1": {"(ζ, 0, 0)": {"ζ = 0": [0, 0, 0, 62, 127, 131, 154, 158, 219, 237, 239, 257, 270, 275, 292, 294, 296, 306, 340, 350, 362, 405, 413, 419, 439, 476, 485, 490, 509, 519, 550, 589, 591, 615, 870, 874, 888, 901, 933, 944, 971, 1012], "ζ = 1/2*": [84, 101, 130, 135, 141, 162, 163, 177, 196, 204, 234, 241, 264, 275, 283, 287, 307, 316, 329, 355, 364, 367, 400, 422, 432, 474, 486, 492, 510, 529, 557, 577, 593, 613, 882, 888, 897, 905, 929, 936, 964, 998], "ζ = 1": [97, 124, 124, 152, 154, 164, 176, 208, 216, 221, 236, 240, 249, 274, 287, 297, 297, 320, 321, 326, 340, 376, 396, 453, 466, 469, 490, 492, 499, 523, 536, 564, 591, 613, 882, 898, 902, 902, 938, 950, 956, 990]}, "(0, ζ, 0)": {"ζ = 0": [0, 0, 0, 62, 127, 131, 154, 156, 219, 237, 239, 260, 270, 275, 285, 296, 306, 333, 334, 345, 350, 365, 419, 439, 440, 462, 476, 485, 496, 550, 561, 581, 597, 614, 870, 874, 893, 925, 931, 933, 971, 989], "ζ = 1/2*": [56, 74, 111, 114, 134, 163, 175, 191, 198, 214, 238, 252, 254, 276, 291, 297, 314, 316, 337, 338, 354, 358, 412, 431, 456, 473, 479, 487, 492, 537, 558, 569, 593, 613, 879, 884, 897, 917, 931, 941, 964, 989], "ζ = 1": [97, 124, 124, 152, 154, 164, 176, 208, 216, 221, 236, 240, 249, 274, 287, 297, 297, 320, 321, 326, 340, 376, 396, 453, 466, 469, 490, 492, 499, 523, 536, 564, 591, 613, 882, 898, 902, 902, 938, 950, 956, 990]}, "(0, 0, ζ)": {"ζ = 0": [0, 0, 0, 62, 127, 131, 154, 157, 219, 237, 239, 257, 274, 275, 294, 296, 297, 306, 335, 350, 362, 413, 419, 424, 439, 462, 476, 485, 490, 519, 550, 562, 589, 674, 870, 874, 888, 894, 933, 944, 971, 992], "ζ = 1/4*": [40, 56, 80, 87, 121, 140, 153, 156, 216, 224, 244, 250, 262, 262, 292, 294, 318, 336, 339, 360, 363, 406, 409, 422, 434, 457, 469, 485, 504, 512, 538, 557, 604, 662, 871, 874, 889, 894, 935, 943, 976, 990], "ζ = 1/2": [74, 74, 104, 104, 135, 135, 153, 153, 224, 224, 232, 232, 257, 257, 290, 290, 344, 344, 360, 360, 391, 391, 412, 412, 425, 425, 487, 487, 498, 498, 545, 545, 634, 634, 872, 872, 892, 892, 940, 940, 984, 984]}}, "density_of_states": {"bin_width_cm-1": 100, "percent_of_modes": [4, 15, 18, 16, 15, 9, 4, 0, 7, 12, 0]}, "mean_frequency_cm-1": 442, "mean_frequency_by_element_cm-1": {"Al": 415, "Se": 359, "O": 490, "F": 363}, "debye_temperature_of_the_mean_frequency_K": 849, "widest_gap_cm-1": 188, "branch_groups": [{"branches": 34, "range_cm-1": [0, 680], "kinetic_energy_percent": {"O": 51, "Al": 17, "F": 18, "Se": 14}}, {"branches": 8, "range_cm-1": [868, 1017], "kinetic_energy_percent": {"O": 85, "Se": 14}}], "zero_point_energy_meV_per_atom": 82.3, "vibrational_free_energy_meV_per_atom": {"50 K": 82, "100 K": 81, "200 K": 74, "298 K": 61, "600 K": -14, "1000 K": -165}, "vibrational_entropy_J_per_K_mol_atoms": {"50 K": 0.8, "100 K": 3.5, "200 K": 10.1, "298 K": 16.2, "600 K": 30.2, "1000 K": 42.0}, "isochoric_heat_capacity_J_per_K_mol_atoms": {"50 K": 2.0, "100 K": 6.3, "200 K": 13.2, "298 K": 17.2, "600 K": 22.2, "1000 K": 23.9}, "isochoric_specific_heat_at_298_K_J_per_g_K": 0.637, "mean_on_site_force_constant_N_per_m": {"Al": 315, "Se": 1003, "O": 311, "F": 176}, "rms_displacement_along_one_axis_at_298_K_Å": {"Al": 0.071, "Se": 0.065, "O": 0.096, "F": 0.086}, "rms_displacement_along_one_axis_at_0_K_Å": {"Al": 0.045, "Se": 0.033, "O": 0.059, "F": 0.056}, "rms_displacement_by_axis_at_298_K_Å": {"Al": {"a": 0.075, "b": 0.074, "c": 0.064}, "Se": {"a": 0.065, "b": 0.064, "c": 0.07}, "O": {"a": 0.087, "b": 0.096, "c": 0.099}, "F": {"a": 0.098, "b": 0.089, "c": 0.066}}}, "structure": {"cell": {"a": 6.591, "b": 8.148, "c": 6.902, "beta": 115}, "sites": [["Al", "4a", 0, 0, 0], ["Se", "4e", 0, 0.3239, 0.25], ["O", "8f", 0.1017, 0.211, 0.1149], ["O", "8f", 0.1964, 0.4413, 0.4181], ["F", "4e", 0, 0.9329, 0.25]], "relaxed_in": "r²SCAN", "starting_structure": "a guess, made by putting other elements into another crystal's structure, and relaxing or resizing it with learned potentials"}, "ground_state": {"method": "r²SCAN", "program": "dft", "energy_above_hull_meV_per_atom": 0, "magnetic_order": "none"}, "notes_on_the_results": {"notes": ["For the interpolation, each force constant, apart from the dipoles' part, which is summed by Ewald's method, is shared among its pair's periodic images, with weights that fall as the seventh power of their distance, and the shares are then adjusted to meet Born and Huang's conditions of rotational invariance and zero stress. That leaves the modes at the superlattice's own wavevectors as they were calculated.", "Calculated apart, the lowest mode is 41 cm⁻¹ at q = (0, 1/3, 0), where the interpolation gives 38.", "The zone's boundary is listed only where a wave doubles the cell. The softest mode there has 78% of its kinetic energy on O and 14% on Se. O moves furthest.", "The dispersion's lines are in the reciprocal axes of the conventional cell, and run from Γ up to the wave that doubles the primitive cell. A point with * is interpolated, which is least sure for the lowest branches, and can make a real mode imaginary, or an imaginary one real. At ζ = 0 the longitudinal modes have their shift for that direction.", "The remaining notes are on the crystal's structure and ground state.", "The crystal's relaxation moved far from the starting structure.", "The crystal's relaxation began in space group P-1 with 14 atoms in the primitive cell, and ended within 0.03 Å of the higher symmetry of space group C2/c."]}, "run_times": {"this_property": ["r²SCAN single point, 28 runs (14 atoms, 72 k-points): 15 to 23 s each on 4 vCPUs (AMD EPYC), summing to 9.2 min.", "r²SCAN single point, 92 runs: from 8 s (28 atoms, 36 k-points) to 32 s (84 atoms, 12 k-points) on 16 vCPUs (AMD EPYC), summing to 21 min.", "r²SCAN DFPT permittivity and Born charges with their ground state (14 atoms, 72 k-points, further k-points of its own for the field's response): 14 s on 16 vCPUs (AMD EPYC).", "phonopy, phonon spectrum and thermal properties from given force constants (14 atoms): 4 s on 4 vCPUs (AMD EPYC).", "phonopy, phonon spectrum and thermal properties from given force constants (14 atoms): 34 s on 1 vCPU (Intel Xeon).", "phonopy, phonon density of states from given force constants (14 atoms): 13 s on 1 vCPU (Intel Xeon).", "phonopy, phonon dispersion from given force constants (14 atoms): 1 s on 1 vCPU (Intel Xeon).", "Together these used 6.3 vCPU-hours."]}}